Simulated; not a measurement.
{"series": "Thermal ALD on hexagonal MoSi₂(10-11) from MoCl4", "what_changes": "the co-reactant", "about": "These values are gathered from the members' own records, and the series may have further members that aren't given here. A pair of members is compared in the methods that have both. The methods disagree on it if two put it in opposite orders, each by more than any stated margin, and it's otherwise too close to tell if one is within that margin. Signs are counted likewise. A percentage is null where the mean size is within the margin. Agreement between methods doesn't show that they're right.", "quantities": [{"quantity": "the lowest temperature at which the film grows, limited or not, in K", "methods_and_checks": ["Our own mean-field simulations of thermal ALD on one face of the film, every 25 °C from 50 to 650 °C, with rate constants from plane-wave DFT: rev-vdW-DF2's structures and vibrations, and each functional's single points. The model has only the film's own surface and buries free carbon only where a quantity says so, so it can miss the decomposition that ends a real window. It assumes that by-products never return, so that an uphill cycle can run, that a dose of Si or B limits itself, and that just one layer of a compound film can react in a cycle, and mixes freely. It also assumes that H and a co-reactant's own species don't crowd the precursor's, though in DFT's layers they do. Many windows rest on that, so a note gives rev-vdW-DF2's value with shared crowding where it differs. Each cycle has its own list of steps, whose choice can change a carbon-bearing precursor's growth hundreds of times, and decide whether there is any. A full layer can jam, since a step's products need their whole size in it, which can give a false lack of growth. Growth counts as the film's where it's near its composition, the precursor doesn't go on depositing with its residues, and no one foreign solid stays favoured, with over one atom a nm² of its foreign elements on the face, through all the doses (in unlimited growth, the precursor's) of the last cycle, or of most of the last ones where they swing. One usually is after some dose, so a real film may be impure. Growth doesn't count as self-limited where a longer dose of the precursor, or of a co-reactant with Al or Zn, was found to raise the deposit steeply, to several layers. All four functionals put every checked deposition from a halide, a carbonyl or RuO4 too far uphill, by about half of its enthalpy's mean size, so a lack of growth, or etching, may be false even where they agree. This model missed our pass mark against published processes (70% of each outcome right, and temperatures within 50 K, better than guessing their median and 75% in order). So did an earlier version, whose cases guided its changes. It ran at its own doses, on flat faces, and is fitted to no case, but wasn't built blind to any. Growth counted, self-limited or not, at any temperature that the paper tried, unless one foreign solid stayed favoured. The figures are rev-vdW-DF2's. Its new cases are too few for a pass. Of 6 processes that grew the metal, it grew it in 3, but all of those are just old cases with one more dose. In 6 that grew an oxide or a nitride, it grew no metal, but nothing else either. For 7 precursors, its temperatures of decomposition were a mean 219 K from the published ones (42% of the absolute temperature; +162 K with its sign), or 120 K (23%; +40 K) if their carbon can become graphite, against 85 K for guessing their median. Many of the published ones are only upper bounds, and one is disputed. On the old cases, which are no test of the changes, it grew the metal in 19 of the 24 that did (RPBE in 4, and rev-vdW-DF2 in 2 if every adsorbate crowds every other), and wrongly in 3 of the 11 that didn't. It was off by 78 K (16%; +58 K) in 18 lowest reported temperatures of growth, against 47 K for guessing, and by 267 K (50%; +255 K) in 8 of decomposition, or 126 K (24%; +37 K) with graphite, against 86 K. Temperatures outside 50 to 650 °C count as those ends, and without graphite 9 of the 15 precursors didn't decompose below 650 °C. Most of the processes that grew the metal burn the ligands of Ru, Rh or Ir, and none confirms the model's growth from a chloride, or of a silicide or an aluminide. The model also missed our pass mark on published processes for Co, Cu, Ni, Pt, W and four nitrides, with no silicide or aluminide among them. They were listed beforehand, but the model was then changed after runs on closely related cycles, and a few weren't calculated. In rev-vdW-DF2 it grew the metal in 13 of 15 that did (7 if every adsorbate crowds every other, and 4 in RPBE), though two of those were only a Cu precursor's own decomposition. The count stayed at 13 until more of nitrogen's steps were added, which made it 14, but that came after these results had been seen, so the gain is no test. It grew the metal in just 2 of 12 more that had been set aside as poorer tests. It grew a conducting nitride in 2 of 10 that did, and only from 450 °C. Of 28 that gave an oxide, another nitride or nothing, it wrongly grew the conductor in 11 (4 with that crowding), and nothing in 14. With O₂ or O₃ as the only co-reactant, all 12 processes of Co, Cu, Ni and W really gave oxides, but it gave the metal in 7. It was off by a mean 122 K (23% of the absolute temperature; +89 K with its sign) in 11 lowest reported temperatures of growth, most of all on the nitrides, against 79 K for guessing their median. In 11 temperatures of decomposition, many only bounds and none on Cu or Ni, it was off by 264 K (51%; +264 K), or 135 K (26%; +84 K) with graphite, against 66 K. Those figures count as 650 °C the 2 that didn't grow below that, and the 7 that didn't decompose (1 with graphite)."], "members": [{"member": "Si2Cl6 and then H2", "note": "None up to 923 K in rev-vdW-DF2, r²SCAN+rVV10, optB88-vdW and RPBE. Near or below the simulated amounts of Cl*, DFT's layers rebuild the face or react, so their saturation is unsure, and a real face may go on reacting."}, {"member": "Si2H6", "note": "None up to 923 K in RPBE. With shared crowding, 523 K. At 300 °C rev-vdW-DF2 favours solid MoCl2 after MoCl4, by 0.08 eV an atom. The model keeps such atoms on top, for another dose to remove, so a real film may be less pure, or that solid. Near or below the simulated amounts of Cl*, DFT's layers rebuild the face or react, so their saturation is unsure, and a real face may go on reacting."}, {"member": "Si3H8", "note": "None up to 923 K in RPBE. At 300 °C rev-vdW-DF2 favours solid MoCl2 after MoCl4, by 0.08 eV an atom. The model keeps such atoms on top, for another dose to remove, so a real film may be less pure, or that solid. Near or below the simulated amounts of Cl*, DFT's layers rebuild the face or react, so their saturation is unsure, and a real face may go on reacting."}, {"member": "SiCl4 and then H2", "note": "None up to 923 K in rev-vdW-DF2, r²SCAN+rVV10, optB88-vdW and RPBE. Near or below the simulated amounts of Cl*, DFT's layers rebuild the face or react, so their saturation is unsure, and a real face may go on reacting."}, {"member": "SiH2I2", "note": "None up to 923 K in RPBE. At 375 °C rev-vdW-DF2 favours solid MoCl2 after MoCl4, by 0.07 eV an atom. The model keeps such atoms on top, for another dose to remove, so a real film may be less pure, or that solid. In rev-vdW-DF2 at 275 to 400 °C a dose converts or removes nearly all of the main solid in the one layer within reach, so with a deeper reach it might go on. Near or below the simulated amounts of Cl* and I*, DFT's layers rebuild the face or react, so their saturation is unsure, and a real face may go on reacting.", "rev-vdW-DF2": 623.0, "r²SCAN+rVV10": 698.0, "optB88-vdW": 623.0}, {"member": "SiH3CH3", "note": "None up to 923 K in RPBE. At 350 °C rev-vdW-DF2 favours solid MoCl2 after MoCl4, by 0.08 eV an atom; and SiC after SiH3CH3, by 0.46 eV an atom. The model keeps such atoms on top, for another dose to remove, so a real film may be less pure, or that solid. Near or below the simulated amounts of Cl*, DFT's layers rebuild the face or react, so their saturation is unsure, and a real face may go on reacting."}, {"member": "SiH3Cl", "note": "At 300 °C rev-vdW-DF2 favours solid MoCl2 after MoCl4, by 0.09 eV an atom. The model keeps such atoms on top, for another dose to remove, so a real film may be less pure, or that solid. Near or below the simulated amounts of Cl*, DFT's layers rebuild the face or react, so their saturation is unsure, and a real face may go on reacting.", "rev-vdW-DF2": 473.0, "RPBE": 873.0}, {"member": "SiH3N(CH3)2", "note": "None up to 923 K in r²SCAN+rVV10, optB88-vdW and RPBE. How much of it would form wasn't calculated. At 375 °C in r²SCAN+rVV10 the cycles don't settle, but swing, and their mean is given. Such swings need the model's uniform layer, and may not be real. Near or below the simulated amounts of Cl* and N*, DFT's layers rebuild the face or react, so their saturation is unsure, and a real face may go on reacting.", "rev-vdW-DF2": 923.0}, {"member": "SiH4", "note": "At 300 °C rev-vdW-DF2 favours solid MoCl2 after MoCl4, by 0.08 eV an atom. The model keeps such atoms on top, for another dose to remove, so a real film may be less pure, or that solid. Near or below the simulated amounts of Cl*, DFT's layers rebuild the face or react, so their saturation is unsure, and a real face may go on reacting."}, {"member": "SiH4 and then H2", "note": "At 300 °C rev-vdW-DF2 favours solid MoCl2 after MoCl4, by 0.08 eV an atom. The model keeps such atoms on top, for another dose to remove, so a real film may be less pure, or that solid. Near or below the simulated amounts of Cl*, DFT's layers rebuild the face or react, so their saturation is unsure, and a real face may go on reacting.", "rev-vdW-DF2": 473.0, "optB88-vdW": 473.0}, {"member": "SiHCl3 and then H2", "note": "None up to 923 K in rev-vdW-DF2, r²SCAN+rVV10, optB88-vdW and RPBE. Near or below the simulated amounts of Cl*, DFT's layers rebuild the face or react, so their saturation is unsure, and a real face may go on reacting."}]}, {"quantity": "the width of the film's window of self-limited growth up to 400 °C, in K (25 for each temperature in it)", "methods_and_checks": ["Our own mean-field simulations of thermal ALD on one face of the film, every 25 °C from 50 to 650 °C, with rate constants from plane-wave DFT: rev-vdW-DF2's structures and vibrations, and each functional's single points. The model has only the film's own surface and buries free carbon only where a quantity says so, so it can miss the decomposition that ends a real window. It assumes that by-products never return, so that an uphill cycle can run, that a dose of Si or B limits itself, and that just one layer of a compound film can react in a cycle, and mixes freely. It also assumes that H and a co-reactant's own species don't crowd the precursor's, though in DFT's layers they do. Many windows rest on that, so a note gives rev-vdW-DF2's value with shared crowding where it differs. Each cycle has its own list of steps, whose choice can change a carbon-bearing precursor's growth hundreds of times, and decide whether there is any. A full layer can jam, since a step's products need their whole size in it, which can give a false lack of growth. Growth counts as the film's where it's near its composition, the precursor doesn't go on depositing with its residues, and no one foreign solid stays favoured, with over one atom a nm² of its foreign elements on the face, through all the doses (in unlimited growth, the precursor's) of the last cycle, or of most of the last ones where they swing. One usually is after some dose, so a real film may be impure. Growth doesn't count as self-limited where a longer dose of the precursor, or of a co-reactant with Al or Zn, was found to raise the deposit steeply, to several layers. All four functionals put every checked deposition from a halide, a carbonyl or RuO4 too far uphill, by about half of its enthalpy's mean size, so a lack of growth, or etching, may be false even where they agree. This model missed our pass mark against published processes (70% of each outcome right, and temperatures within 50 K, better than guessing their median and 75% in order). So did an earlier version, whose cases guided its changes. It ran at its own doses, on flat faces, and is fitted to no case, but wasn't built blind to any. Growth counted, self-limited or not, at any temperature that the paper tried, unless one foreign solid stayed favoured. The figures are rev-vdW-DF2's. Its new cases are too few for a pass. Of 6 processes that grew the metal, it grew it in 3, but all of those are just old cases with one more dose. In 6 that grew an oxide or a nitride, it grew no metal, but nothing else either. For 7 precursors, its temperatures of decomposition were a mean 219 K from the published ones (42% of the absolute temperature; +162 K with its sign), or 120 K (23%; +40 K) if their carbon can become graphite, against 85 K for guessing their median. Many of the published ones are only upper bounds, and one is disputed. On the old cases, which are no test of the changes, it grew the metal in 19 of the 24 that did (RPBE in 4, and rev-vdW-DF2 in 2 if every adsorbate crowds every other), and wrongly in 3 of the 11 that didn't. It was off by 78 K (16%; +58 K) in 18 lowest reported temperatures of growth, against 47 K for guessing, and by 267 K (50%; +255 K) in 8 of decomposition, or 126 K (24%; +37 K) with graphite, against 86 K. Temperatures outside 50 to 650 °C count as those ends, and without graphite 9 of the 15 precursors didn't decompose below 650 °C. Most of the processes that grew the metal burn the ligands of Ru, Rh or Ir, and none confirms the model's growth from a chloride, or of a silicide or an aluminide. The model also missed our pass mark on published processes for Co, Cu, Ni, Pt, W and four nitrides, with no silicide or aluminide among them. They were listed beforehand, but the model was then changed after runs on closely related cycles, and a few weren't calculated. In rev-vdW-DF2 it grew the metal in 13 of 15 that did (7 if every adsorbate crowds every other, and 4 in RPBE), though two of those were only a Cu precursor's own decomposition. The count stayed at 13 until more of nitrogen's steps were added, which made it 14, but that came after these results had been seen, so the gain is no test. It grew the metal in just 2 of 12 more that had been set aside as poorer tests. It grew a conducting nitride in 2 of 10 that did, and only from 450 °C. Of 28 that gave an oxide, another nitride or nothing, it wrongly grew the conductor in 11 (4 with that crowding), and nothing in 14. With O₂ or O₃ as the only co-reactant, all 12 processes of Co, Cu, Ni and W really gave oxides, but it gave the metal in 7. It was off by a mean 122 K (23% of the absolute temperature; +89 K with its sign) in 11 lowest reported temperatures of growth, most of all on the nitrides, against 79 K for guessing their median. In 11 temperatures of decomposition, many only bounds and none on Cu or Ni, it was off by 264 K (51%; +264 K), or 135 K (26%; +84 K) with graphite, against 66 K. Those figures count as 650 °C the 2 that didn't grow below that, and the 7 that didn't decompose (1 with graphite)."], "members": [{"member": "Si2Cl6 and then H2", "note": "Near or below the simulated amounts of Cl*, DFT's layers rebuild the face or react, so their saturation is unsure, and a real face may go on reacting.", "rev-vdW-DF2": 0.0, "r²SCAN+rVV10": 0.0, "optB88-vdW": 0.0, "RPBE": 0.0}, {"member": "Si2H6", "note": "With shared crowding, 175 K. At 300 °C rev-vdW-DF2 favours solid MoCl2 after MoCl4, by 0.08 eV an atom. The model keeps such atoms on top, for another dose to remove, so a real film may be less pure, or that solid. Near or below the simulated amounts of Cl*, DFT's layers rebuild the face or react, so their saturation is unsure, and a real face may go on reacting.", "RPBE": 0.0}, {"member": "Si3H8", "note": "At 300 °C rev-vdW-DF2 favours solid MoCl2 after MoCl4, by 0.08 eV an atom. The model keeps such atoms on top, for another dose to remove, so a real film may be less pure, or that solid. Near or below the simulated amounts of Cl*, DFT's layers rebuild the face or react, so their saturation is unsure, and a real face may go on reacting.", "RPBE": 0.0}, {"member": "SiCl4 and then H2", "note": "Near or below the simulated amounts of Cl*, DFT's layers rebuild the face or react, so their saturation is unsure, and a real face may go on reacting.", "rev-vdW-DF2": 0.0, "r²SCAN+rVV10": 0.0, "optB88-vdW": 0.0, "RPBE": 0.0}, {"member": "SiH2I2", "note": "With shared crowding, 25 K. At 375 °C rev-vdW-DF2 favours solid MoCl2 after MoCl4, by 0.07 eV an atom. The model keeps such atoms on top, for another dose to remove, so a real film may be less pure, or that solid. In rev-vdW-DF2 at 275 to 400 °C a dose converts or removes nearly all of the main solid in the one layer within reach, so with a deeper reach it might go on. Near or below the simulated amounts of Cl* and I*, DFT's layers rebuild the face or react, so their saturation is unsure, and a real face may go on reacting.", "rev-vdW-DF2": 75.0, "r²SCAN+rVV10": 0.0, "optB88-vdW": 75.0, "RPBE": 0.0}, {"member": "SiH3CH3", "note": "With shared crowding, 25 K. At 350 °C rev-vdW-DF2 favours solid MoCl2 after MoCl4, by 0.08 eV an atom; and SiC after SiH3CH3, by 0.46 eV an atom. The model keeps such atoms on top, for another dose to remove, so a real film may be less pure, or that solid. Near or below the simulated amounts of Cl*, DFT's layers rebuild the face or react, so their saturation is unsure, and a real face may go on reacting.", "RPBE": 0.0}, {"member": "SiH3Cl", "note": "At 300 °C rev-vdW-DF2 favours solid MoCl2 after MoCl4, by 0.09 eV an atom. The model keeps such atoms on top, for another dose to remove, so a real film may be less pure, or that solid. Near or below the simulated amounts of Cl*, DFT's layers rebuild the face or react, so their saturation is unsure, and a real face may go on reacting.", "RPBE": 0.0}, {"member": "SiH3N(CH3)2", "note": "At 375 °C in r²SCAN+rVV10 the cycles don't settle, but swing, and their mean is given. Such swings need the model's uniform layer, and may not be real. Near or below the simulated amounts of Cl* and N*, DFT's layers rebuild the face or react, so their saturation is unsure, and a real face may go on reacting.", "rev-vdW-DF2": 0.0, "r²SCAN+rVV10": 0.0, "optB88-vdW": 0.0, "RPBE": 0.0}, {"member": "SiH4", "note": "At 300 °C rev-vdW-DF2 favours solid MoCl2 after MoCl4, by 0.08 eV an atom. The model keeps such atoms on top, for another dose to remove, so a real film may be less pure, or that solid. Near or below the simulated amounts of Cl*, DFT's layers rebuild the face or react, so their saturation is unsure, and a real face may go on reacting."}, {"member": "SiH4 and then H2", "note": "At 300 °C rev-vdW-DF2 favours solid MoCl2 after MoCl4, by 0.08 eV an atom. The model keeps such atoms on top, for another dose to remove, so a real film may be less pure, or that solid. Near or below the simulated amounts of Cl*, DFT's layers rebuild the face or react, so their saturation is unsure, and a real face may go on reacting."}, {"member": "SiHCl3 and then H2", "note": "Near or below the simulated amounts of Cl*, DFT's layers rebuild the face or react, so their saturation is unsure, and a real face may go on reacting.", "rev-vdW-DF2": 0.0, "r²SCAN+rVV10": 0.0, "optB88-vdW": 0.0, "RPBE": 0.0}]}]}